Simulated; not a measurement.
{"formula": "Sc2GeN", "space_group": "R-3m", "property": "Bader charges", "method": {"name": "r²SCAN, with Bader's analysis of the density", "program": "our DFT code", "known_error": "In our tests on over 100 crystals, our DFT code's and VASP's mean charges of an element differed by 0.01 e in the median, and by about 0.3 e at most, in perchlorates, where our DFT code's match a calculation with all the electrons."}, "notes": ["A Bader charge is not an oxidation state: in a salt it's usually smaller, and in an alloy it also counts how the atoms share the space.", "Our own script averages the atoms' charges, and gives any maximum of the density on a bond between two like atoms of a non-metal or metalloid to those atoms.", "Electrons between the atoms, as in an electride, count as an atom's unless the density has a maximum there."], "structure": {"cell": {"a": 3.245, "c": 20.168}, "sites": [["Sc", "6c", 0, 0, 0.2271], ["Ge", "3a", 0, 0, 0], ["N", "3b", 0, 0, 0.5]], "relaxed_in": "r²SCAN", "starting_structure": "a guess, made by putting other elements into a known structure and scaling its cell"}, "values": {"mean_charges_e": {"Sc": 1.64, "Ge": -1.28, "N": -1.99}, "mean_basin_volumes_Å3": {"Sc": 10.2, "Ge": 26.1, "N": 14.7}}, "ground_state": {"method": "r²SCAN", "program": "our DFT code", "energy_above_hull_meV_per_atom": 115, "magnetic_order": "none"}, "run_times": {"this_property": ["Our DFT code, r²SCAN single point with Bader charges (4 atoms, 3,200 k-points): 11 s on 4 vCPUs (AMD EPYC)."]}}